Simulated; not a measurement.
{"formula": "FrCl5", "space_group": "C2/m", "property": "orbital make-up of the electronic states", "method": {"name": "r²SCAN+rVV10, with Löwdin's projections of the states", "program": "our DFT code", "known_error": "In our tests on 61 crystals, our DFT code and VASP agreed within 0.05 eV on a centre and 1 point on a share nine times in ten, but another choice of orbitals often changes a share by 10 to 60% of itself, and typically moves a centre by 0.1 eV, or by 0.3 for an early metal's d and 0.7 for a metal's p."}, "notes": ["Our DFT code projects the states on free atoms' orbitals, made orthogonal by Löwdin's method, and our own script averages over energy, so counts and shares are approximate.", "A shell's centre is the mean energy of the middle 80% of its filled states, over all its element's atoms, and its marks are the means around their 10% and 90% points. Its count includes its share of the bonds, so a formally empty shell has one too.", "Energies are from the valence-band top, and states are counted down to −17 eV. A shell may have gaps between its marks, so its centre is a mean and needn't be a level. Weight in a distant band can pull a mark far out, and the centre too.", "The shares of the highest filled and the lowest empty state are means over any states that are degenerate with them. Those within 0.3 eV can differ, since a flatter band nearby can outweigh that state.", "The rest of the states lies in shells that aren't named, such as most elements' outer s, or in no orbital, as between the atoms. Most metals' empty p shells aren't projected on, so their neighbours' counts and shares take in part of that weight.", "The values leave out spin–orbit coupling.", "The remaining notes are on the crystal's structure and ground state.", "Nearly all the compounds of Fr from which the hull is built are copies of like elements' compounds, so a missing competing phase is likelier than usual.", "DFT overbinds the Cl₃⁻ ion. In our test of the free ion, Cl⁻ and Cl₂ bind by 1.07 eV in CCSD(T), but by 1.50 in r²SCAN and 1.29 in HSE06. So a crystal that holds it can seem more stable than it is, by about that difference for each ion. In our tests on three salts of Br₃⁻ and I₃⁻, which are measured from the solid halogens, r²SCAN and HSE06 differed by under 0.1 eV, against 0.6 to 0.7 for those of F₃⁻.", "The gap of a halide in r²SCAN+rVV10 is typically 25 to 35% too narrow, by our tests."], "caution": "The crystal's structure or ground state is in some doubt; see the notes after the results.", "structure": {"cell": {"a": 9.264, "b": 6.651, "c": 7.422, "beta": 126.18}, "sites": [["Fr", "2a", 0, 0, 0], ["Cl", "2c", 0, 0, 0.5], ["Cl", "4i", 0.285, 0, 0.8228], ["Cl", "4i", 0.4443, 0, 0.5856]], "relaxed_in": "r²SCAN+rVV10", "starting_structure": "a guess, made by putting other elements into another crystal's structure, with its cell estimated from like compounds, by learned potentials and a fit to DFT's volumes"}, "values": {"filled_shells": {"Cl 3p": {"electrons_per_atom": 5.2, "centre_eV": -2.01, "lower_mark_eV": -5.1, "upper_mark_eV": -0.3}}, "shares_within_0.3_eV_of_the_valence_band_top_percent": {"Cl 3p": 98, "the rest": 2}, "shares_within_0.3_eV_of_the_conduction_band_bottom_percent": {"Cl 3p": 92, "the rest": 8}, "shares_of_the_highest_filled_state_percent": {"Cl 3p": 99, "the rest": 1}, "shares_of_the_lowest_empty_state_percent": {"Cl 3p": 89, "the rest": 11}}, "ground_state": {"method": "r²SCAN+rVV10", "program": "our DFT code", "energy_above_hull_meV_per_atom": 0, "magnetic_order": "none"}, "notes_on_the_results": {"notes": ["The remaining notes are on the crystal's structure and ground state.", "The crystal's relaxation began in space group Cm with 6 atoms in the primitive cell, and ended within 0.03 Å of the higher symmetry of space group C2/m.", "The crystal's strongest bonds, judged by their lengths, formed layers before its relaxation, and now form a three-dimensional network."]}, "run_times": {"this_property": ["Our DFT code, r²SCAN+rVV10 single point with density of states (6 atoms, 5×5×5 k-mesh, 12×12×12 k-mesh for the density of states): 29 s on 16 vCPUs (Intel Xeon)."]}}